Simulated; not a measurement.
{"formula": "NbS4", "space_group": "C2/c", "property": "effective masses", "method": {"name": "r²SCAN+rVV10 without spin–orbit coupling or phonons, as the bare bands' conductivity masses, averaged over each edge's carriers at 300 K", "program": "The DFT code and BoltzTraP2 26.3.1", "known_error": "In our tests against HSE06 with spin–orbit coupling, r²SCAN's mean masses were 8% off for the electrons of 12 semiconductors and 13% off for the holes of nine, which were mostly too light."}, "notes": ["A carrier's mass is the harmonic mean over directions.", "The distance to the next band is the least at one k-point, among the states within 0.1 eV of the edge.", "Coordinates of k are in the reciprocal axes of the conventional cell."], "caution": "Some of these results are doubtful; see the notes after them.", "values": {"electron_mass_mₑ": 0.76, "electron_masses_by_direction_mₑ": {"along b": 0.3, "at 10° from the normal to the bc plane": 1.9, "at 10° from c": 7.7}, "electron_density_of_states_mass_mₑ": 1.5, "effective_density_of_conduction_states_at_300_K_per_cm3": 4.5e+19, "conduction_bottom_at": "zone-boundary point k = (1, 0, 0)", "distance_to_the_next_conduction_band_eV": 0.11, "hole_mass_mₑ": 0.93, "hole_masses_by_direction_mₑ": {"at 15° from the normal to the bc plane": 0.36, "at 15° from c": 3.0, "along b": 9.0}, "hole_density_of_states_mass_mₑ": 3.7, "effective_density_of_valence_states_at_300_K_per_cm3": 1.8e+20, "valence_top_at": "zone-boundary point k = (0.5, 0.5, −0.5)", "distance_to_the_next_valence_band_eV": 0.77}, "structure": {"cell": {"a": 13.258, "b": 10.489, "c": 7.012, "beta": 112.76}, "sites": [["Nb", "8f", 0.133, 0.2516, 0.3828], ["S", "8f", 0.0114, 0.1539, 0.0191], ["S", "8f", 0.0301, 0.3488, 0.0362], ["S", "8f", 0.2264, 0.3098, 0.7564], ["S", "8f", 0.2474, 0.4407, 0.5559]], "relaxed_in": "r²SCAN+rVV10", "starting_structure": "a guess, made by putting other elements into another crystal's structure, and relaxing or resizing it with learned potentials"}, "ground_state": {"method": "r²SCAN+rVV10", "program": "dft", "energy_above_hull_meV_per_atom": 16, "magnetic_order": "none"}, "notes_on_the_results": {"notes": ["HSE06 puts the conduction bottom at Γ, so the electrons' masses may differ from these.", "The remaining notes are on the crystal's structure and ground state.", "Learned potentials relaxed some other structures of this formula and put them higher, and DFT didn't calculate them, so one may still be lower.", "At its size, the gap in r²SCAN+rVV10 is typically 20 to 40% too narrow, by our tests, and can be under half the real one."]}, "run_times": {"this_property": ["r²SCAN+rVV10 single point with band energies, 6 runs (20 atoms, 24 k-points): from 11 s (bands at 39 k-points) to 65 s (bands at 320 k-points) on 16 vCPUs, summing to 3.4 min.", "r²SCAN+rVV10 single point with band energies (20 atoms, 24 k-points, bands at 1 k-point): 16 s on 4 vCPUs (AMD EPYC).", "BoltzTraP2, band interpolation and Boltzmann transport (20 atoms, 6 bands, 802 irreducible k-points): 20 s on 4 vCPUs (Intel Xeon).", "Together these used 57 vCPU-minutes."]}}